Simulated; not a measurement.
{"reaction": "Al(C2H5)3 + H → Al(CH3CH)(C2H5)2 + H2", "what": "Abstraction in the gas: H takes H from C.", "about": "One reaction of two uncharged molecules in the gas. The first is a precursor for atomic layer or chemical vapour deposition, a fragment of one or the product of its earlier exchanges, and the other a co-reactant, etchant, by-product or radical that it may meet. Such reactions run where doses overlap, and are only analogues of those on a surface. The reaction was listed by rule, so the same pair may react faster in another way, and its molecules may never have been made. Each is taken as a monomer, though some, such as BH3 and many of Al's, dimerise. Formulas show which atoms are joined, and no multiple bonds.", "method": {"program": "PySCF 2.15.1, in Gaussian basis sets with density fitting. Elements beyond Kr have scalar-relativistic core potentials, and lighter ones no relativity.", "search": "The learned potential OrbMol-v2 searched each molecule's shapes, conformers and spins. It sought the path from random guesses with the bonds half made, and by drawing the free molecules together, and followed each saddle down on both sides. Isomers of one complex are taken to interconvert freely.", "structures": "The lowest few forms of each molecule and the lowest path's saddles were relaxed in ωB97X-D3(BJ), in def2-TZVP with def2-SVP on C and H. So were that path's intermediates, and the reactants' complex and the deepest one where the potential binds them by over 34 kJ/mol, in one whole spin. That functional also gave the harmonic vibrations (by finite differences), the dipoles, the Mayer bond orders and the Hirshfeld charges, whose free atoms are spherical, spin-restricted Hartree–Fock ones.", "energies": "Single points on those structures in def2-TZVPD, with no counterpoise correction. ωB97M-V is the main method, and each molecule has the spin that is lowest in it. Open shells are unrestricted, and so is a singlet saddle, pair's complex or molecule with a partly filled d shell, where ωB97X-D3(BJ) finds that lower. Those states were tested for stability only in that functional, from which the others start. The d⁰ molecules of Cr, Ru and Os were tested too, unless a doubt says otherwise, but are taken as open shells only where all four functionals prefer that by 8 kJ/mol or more, since exact exchange favours it. Other singlet molecules are restricted and untested. r²SCAN has no exact exchange, and usually puts barriers too low. Spin–orbit coupling is left out, but for the levels of free O, OH and halogen atoms, which are from separate first-order PBE0 runs in our DFT code.", "CCSD(T)": "On restricted Hartree–Fock orbitals with a frozen core, in def2-TZVPP, plus MP2's change on going to def2-QZVPP. It isn't extrapolated to a complete basis. Transition metals' outer s and p shells, and the d shells of Ga to Br and In to I, are correlated in these valence bases with no counterpoise correction, which overbinds their saddles and complexes (by up to 26 kJ/mol, or 39%, in a few tests in MP2).", "thermal_terms": "Ideal gases at 1 bar, of rigid rotors with unscaled harmonic vibrations, each in one conformer. The entropy of modes under about 100 cm⁻¹ is damped by Grimme's formula. All the methods share these terms.", "rates": "Transition-state theory from the free reactants over each saddle, with Eckart's tunnelling. That is in series with their meeting, as hard spheres 5 Å across, and with the products' parting, by detailed balance with such a meeting (or for a single product, with its falling apart at kT/h). They're forward rates, in the limit of high pressure, with any complex in a steady state. An error of 10 kJ/mol changes one eightfold at 300 °C. The shared entropies' error can be tenfold too, and isn't in the spread."}, "known_errors": ["Against measurements on small molecules, ωB97M-V missed three of our five marks. Its reaction enthalpies are off by 7 kJ/mol on average (8%) in 27 cases with no transition metal, which passed, and by 20 (24%) in 14 with one, which missed. Its 16 rates of abstraction are off threefold on average, which passed. Its 12 other rates are off twentyfold, and their changes between like cases by 106%, which missed. The worst are its only two of transition metals: Ti(NMe2)4 with NH3 is ten million times too slow, for no known reason, and Fe(CO)4 with H2, which changes spin, 20,000 times too fast. Its 20 activation energies are off by 7 kJ/mol (42%), which missed. In that order CCSD(T), which lacks that Ti case, is off by 6%, 16%, elevenfold, eightfold and 21%. Four more cases have no calculated rate. Nearly all the rates are of silanes and germanes, and none is of Mo, W, Ru, Rh or Ir, nor of an exchange between centres, a silylation, an addition to an oxo or a transfer of O.", "In 47 random cases with a rate, most of them small, a separate search from other random starts gave one over ten times higher in 1 (2%), by 300,000 times, and over ten times lower in 2.", "DFT refines only the potential's lowest saddle for a stage, unless that fails. "], "molecules": {"Al(C2H5)3": {"spin": "singlet", "reacting_bonds": ["C–H 1.11 Å, order 0.90"], "charges_e": ["Al +0.57", "C -0.26"], "dipole_D": 0.0, "symmetry_number": 3}, "H": {"spin": "doublet", "dipole_D": 0.0, "symmetry_number": 1}, "Al(CH3CH)(C2H5)2": {"spin": "doublet", "charges_e": ["Al +0.53"], "dipole_D": 0.62, "symmetry_number": 1}, "H2": {"spin": "singlet", "reacting_bonds": ["H–H 0.76 Å, order 1.00"], "dipole_D": 0.0, "symmetry_number": 2}}, "reaction_enthalpy_at_298_K_kJ_mol": {"ωB97M-V": -45.3, "PW6B95-D3(BJ)": -49.6, "PBE0-D3(BJ)": -42.5, "r²SCAN-D4": -62.1, "CCSD(T)": -48.8, "range": "19.6 kJ/mol, 39% of their mean size", "signs": "agree"}, "of_which_zero_point_kJ_mol": -6.4, "reaction_entropy_at_298_K_J_mol_K": 26.0, "ωB97M-V_reaction_free_energy_at_1_bar_kJ_mol": {"100 °C": -55.2, "200 °C": -58.1, "300 °C": -61.1, "400 °C": -64.2}, "paths": [{"whole_spin": "doublet", "tries": 224, "path": "The lowest found. A lower one may exist.", "stages": [{"saddle_between": "the reactants' complex and the products' complex, by descents on the potential, whose saddle is like this one", "imaginary_mode_cm-1": "1327i", "enthalpy_over_the_free_reactants_at_298_K_kJ_mol": {"ωB97M-V": 16.8, "PW6B95-D3(BJ)": 7.5, "PBE0-D3(BJ)": 3.1, "r²SCAN-D4": -13.3, "CCSD(T)": 17.0, "range": "30.3 kJ/mol, 263% of their mean size", "signs": "differ"}, "of_which_zero_point_kJ_mol": -6.1, "entropy_at_298_K_J_mol_K": -83.7, "parting": ["C–H 1.29 Å, order 0.53"], "forming": ["H–H 1.02 Å, order 0.38"], "charge_on_the_first_reactants_atoms_e": 0.04, "spin_on_them": 0.51, "structure_Å": "Al 0.00 0.00 0.00; C 1.54 0.20 1.19; H 1.20 0.12 2.24; H 2.19 -0.69 1.05; C 2.36 1.48 0.98; H 3.23 1.55 1.65; H 1.74 2.38 1.17; H 2.73 1.57 -0.05; C -0.33 1.36 -1.36; H 0.63 1.07 -2.16; H -0.03 2.39 -1.09; C -1.60 1.34 -2.20; H -2.46 1.72 -1.62; H -1.53 1.96 -3.11; H -1.86 0.31 -2.52; C -1.15 -1.58 0.06; H -2.20 -1.26 0.20; H -1.15 -2.05 -0.95; C -0.77 -2.62 1.13; H -1.43 -3.50 1.12; H 0.26 -2.99 0.98; H -0.81 -2.20 2.14; H 1.31 0.96 -2.91"}], "lowest_complexes_found": [{"what": "the reactants' complex", "enthalpy_over_the_free_reactants_at_298_K_kJ_mol": {"ωB97M-V": -71.6, "PW6B95-D3(BJ)": -80.6, "PBE0-D3(BJ)": -74.0, "r²SCAN-D4": -91.9, "range": "20.3 kJ/mol, 26% of their mean size", "signs": "agree"}, "entropy_at_298_K_J_mol_K": -81.4, "parting": ["C–H 1.10 Å, order 0.93"], "forming": ["H–H 2.87 Å, order 0.00"], "other_bonds_between_the_two": ["Al–H 1.60 Å, order 0.96"], "charge_on_the_first_reactants_atoms_e": 0.19, "spin_on_them": 0.98}]}], "rates": {"°C": [100, 200, 300, 400], "log10_rate_constant_cm3_per_molecule_and_s": {"ωB97M-V": [-12.7, -12.2, -11.8, -11.5], "PW6B95-D3(BJ)": [-11.4, -11.2, -11.0, -10.8], "PBE0-D3(BJ)": [-10.9, -10.7, -10.6, -10.5], "r²SCAN-D4": [-9.1, -9.2, -9.3, -9.4], "CCSD(T)": [-12.7, -12.2, -11.8, -11.5], "range": [3.6, 3.0, 2.5, 2.1]}, "ωB97M-V_log10_chance_per_collision": [-4.0, -3.6, -3.2, -3.0], "ωB97M-V_limited_at_300_°C_by": "a saddle", "ωB97M-V_tunnelling_factor_at_the_highest_saddle": [3.0, 2.0, 1.6, 1.4]}, "run_times": ["search over shapes, conformers and spins, with the learned potential OrbMol-v2, 3 runs (2 to 22 atoms): 12 to 98 s each on 4 vCPUs (AMD EPYC, Intel Xeon).", "ωB97X-D3(BJ) relaxations and vibrations, and single points in four functionals, in PySCF, 2 runs (21 to 22 atoms): 856 to 1,574 s each on 8 vCPUs (AMD EPYC).", "ωB97X-D3(BJ) relaxations and vibrations, and single points in four functionals, in PySCF, 2 runs (1 to 2 atoms): 3 to 8 s each on 4 vCPUs (AMD EPYC).", "search for a reaction's path, with the learned potential OrbMol-v2, 2 runs (23 atoms): 706 to 724 s each on 16 vCPUs (AMD EPYC).", "ωB97X-D3(BJ) saddle search and vibrations, and single points in four functionals, in PySCF (23 atoms): 1,429 s on 8 vCPUs (AMD EPYC).", "ωB97X-D3(BJ) relaxation of a complex, its vibrations, and single points in four functionals, in PySCF (23 atoms): 1,660 s on 8 vCPUs (AMD EPYC).", "CCSD(T) in a triple-zeta basis, and MP2 in that and a quadruple-zeta one, in PySCF, 3 runs (21 to 23 atoms): 1,993 to 21,514 s each on 32 vCPUs (AMD EPYC).", "CCSD(T) in a triple-zeta basis, and MP2 in that and a quadruple-zeta one, in PySCF, 2 runs (1 to 2 atoms): 2 to 4 s each on 4 vCPUs (AMD EPYC)."]}